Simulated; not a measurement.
{"series": "Adsorption of the hydrides of group 15 on 4H-SiC(0001), with one H on each top Si atom", "what_changes": "the element", "about": "These values are gathered from the members' own records, and the series may have further members that aren't given here. A pair of members is compared in the methods that have both. The methods disagree on it if two put it in opposite orders, each by more than any stated margin, and it's otherwise too close to tell if one is within that margin. Signs are counted likewise. A percentage is null where the mean size is within the margin. Agreement between methods doesn't show that they're right.", "quantities": [{"quantity": "adsorption energy, in eV", "methods_and_checks": ["Plane-wave PAW DFT, with one adsorbate in a periodic slab's cell. A learned potential proposed the poses, r²SCAN+rVV10 relaxed the best, and the other functionals took its lowest structure, which they relaxed again on metals and left as it was elsewhere, so another form may be lower in them. Each value is for the lowest structure found in which the adsorbate stays whole, counted from the clean slab and the free adsorbate, and is negative for binding. A member that reacted in every start, or in effect in its lowest structure, is missing. Reactions weren't searched for and no barrier was calculated, so a member with no remark on a lower product may be only metastable too. Members can also differ in their cell, as each one's coverage shows, and unlike surfaces in their slab's thickness and in how fully they're ended."], "members": [{"member": "NH3", "note": "1.0 per nm²; no bond to the surface; its class is unchecked against measurements", "r²SCAN+rVV10": -0.1, "rev-vdW-DF2": -0.1, "RPBE-D3": -0.12, "HSE06-D3": -0.13, "ωB97M-V": -0.11}, {"member": "PH3", "note": "1.0 per nm²; no bond to the surface; its class is unchecked against measurements", "r²SCAN+rVV10": -0.12, "rev-vdW-DF2": -0.13, "RPBE-D3": -0.15, "HSE06-D3": -0.2, "ωB97M-V": -0.16}, {"member": "AsH3", "note": "1.0 per nm²; no bond to the surface; its class is unchecked against measurements", "r²SCAN+rVV10": -0.13, "rev-vdW-DF2": -0.14, "RPBE-D3": -0.16, "HSE06-D3": -0.23, "ωB97M-V": -0.17}], "agreement": {"margin": 0.05, "all methods": {"on_each_member's_sign": {"agree": 3, "disagree": 0}, "on_each_pair's_order": {"agree": 0, "disagree": 0, "too_close_to_tell": 3}}, "rev-vdW-DF2 against r²SCAN+rVV10": {"on_each_member's_sign": {"agree": 3, "disagree": 0}, "on_each_pair's_order": {"agree": 0, "disagree": 0, "too_close_to_tell": 3}, "mean_difference": -0.00667, "mean_absolute_difference_as_percent_of_the_mean_size": 5.7, "mean_absolute_difference_in_changes_between_members_as_percent_of_their_mean_size": null}, "RPBE-D3 against r²SCAN+rVV10": {"on_each_member's_sign": {"agree": 3, "disagree": 0}, "on_each_pair's_order": {"agree": 0, "disagree": 0, "too_close_to_tell": 3}, "mean_difference": -0.0267, "mean_absolute_difference_as_percent_of_the_mean_size": 22.9, "mean_absolute_difference_in_changes_between_members_as_percent_of_their_mean_size": null}, "HSE06-D3 against r²SCAN+rVV10": {"on_each_member's_sign": {"agree": 3, "disagree": 0}, "on_each_pair's_order": {"agree": 0, "disagree": 0, "too_close_to_tell": 3}, "mean_difference": -0.07, "mean_absolute_difference_as_percent_of_the_mean_size": 60.0, "mean_absolute_difference_in_changes_between_members_as_percent_of_their_mean_size": null}, "ωB97M-V against r²SCAN+rVV10": {"on_each_member's_sign": {"agree": 3, "disagree": 0}, "on_each_pair's_order": {"agree": 0, "disagree": 0, "too_close_to_tell": 3}, "mean_difference": -0.03, "mean_absolute_difference_as_percent_of_the_mean_size": 25.7, "mean_absolute_difference_in_changes_between_members_as_percent_of_their_mean_size": null}}}]}